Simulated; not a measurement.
{"formula": "K8BaSe6", "space_group": "I-42m", "property": "Bader charges", "method": {"name": "r²SCAN+rVV10, with Bader's analysis of the density", "program": "our DFT code", "known_error": "In our tests on over 100 crystals, our DFT code's and VASP's mean charges of an element differed by 0.01 e in the median, and by about 0.3 e at most, in perchlorates, where our DFT code's match a calculation with all the electrons."}, "notes": ["Sites are numbered by element in the order of the structure's list, and are given only where an element's atoms differ by 0.05 e or more.", "A Bader charge is not an oxidation state: in a salt it's usually smaller, and in an alloy it also counts how the atoms share the space.", "Our own script averages the atoms' charges, and gives any maximum of the density on a bond between two like atoms of a non-metal or metalloid to those atoms.", "Electrons between the atoms, as in an electride, count as an atom's unless the density has a maximum there."], "structure": {"cell": {"a": 12.957, "c": 5.593}, "sites": [["K", "16j", 0.0898, 0.2797, 0.2612], ["Ba", "2a", 0, 0, 0], ["Se", "4c", 0, 0.5, 0], ["Se", "8i", 0.1552, 0.1552, 0.7586]], "relaxed_in": "r²SCAN+rVV10", "starting_structure": "a guess, made by putting other elements into a structure that a learned potential had relaxed, and scaling its cell"}, "values": {"mean_charges_e": {"K": 0.78, "Ba": 1.37, "Se": -1.26}, "charges_of_unlike_sites_e": {"Se1": -0.85, "Se2": -1.47}, "mean_basin_volumes_Å3": {"K": 21.5, "Ba": 32.5, "Se": 44.1}}, "ground_state": {"method": "r²SCAN+rVV10", "program": "our DFT code", "energy_above_hull_meV_per_atom": 27, "magnetic_order": "none"}, "run_times": {"this_property": ["Our DFT code, r²SCAN+rVV10 single point with Bader charges (15 atoms, 192 k-points): 44 s on 16 vCPUs (Intel Xeon)."]}}